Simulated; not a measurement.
{"series": "Ordered monolayers: R = 11-aminoundecyl; bare monoclinic HfO₂(001); 2.53 molecules per nm²", "what_changes": "the head", "about": "These values are gathered from the members' own records, and the series may have further members that aren't given here. A pair of members is compared in the methods that have both. The methods disagree on it if two put it in opposite orders, each by more than any stated margin, and it's otherwise too close to tell if one is within that margin. Signs are counted likewise. A percentage is null where the mean size is within the margin. Agreement between methods doesn't show that they're right.", "quantities": [{"quantity": "the energy of the equation, per molecule, in eV", "methods_and_checks": ["Plane-wave PAW DFT in VASP 6.6.1, at 0 K with no vibrations. rev-vdW-DF2 relaxed the structures, and r²SCAN+rVV10, optB88-vdW and BEEF-vdW are single points on those. These calculations missed our marks against measured monolayers, as their changes of work function are off by 69 to 87%, mostly too negative, and their energies are unchecked. A second, harder search of 55 random layers found a packing over 0.1 eV lower for 3 of them, by up to 0.3 eV (16%). It moved their changes of work function, which depend strongly on the packing, by about 0.14 eV (12%) on average, and by up to 1.6 eV."], "members": [{"member": "R–COOH → RCOO* + H*", "note": "One of the face's O has moved by 2.1 Å under the layer, and the values include that change of the face.", "rev-vdW-DF2": -3.32, "r²SCAN+rVV10": -3.62, "optB88-vdW": -3.82, "BEEF-vdW": -2.75}, {"member": "R–PO(OH)₂ → RPO₃H* + H*", "note": "Protons moved as it relaxed. In each cell the molecules have given 4 to the face, where by the equation they give 2. The values are of the relaxed structure. One of the face's O has moved by 2.8 Å under the layer, and the values include that change of the face.", "rev-vdW-DF2": -4.49, "r²SCAN+rVV10": -4.98, "optB88-vdW": -4.99, "BEEF-vdW": -3.54}, {"member": "R–SH → RS* + H*", "rev-vdW-DF2": -2.3, "r²SCAN+rVV10": -2.53, "optB88-vdW": -2.7, "BEEF-vdW": -1.84}], "agreement": {"margin": 0.1, "all methods": {"on_each_member's_sign": {"agree": 3, "disagree": 0}, "on_each_pair's_order": {"agree": 3, "disagree": 0}}, "r²SCAN+rVV10 against rev-vdW-DF2": {"on_each_member's_sign": {"agree": 3, "disagree": 0}, "on_each_pair's_order": {"agree": 3, "disagree": 0}, "mean_difference": -0.34, "mean_absolute_difference_as_percent_of_the_mean_size": 10.1, "mean_absolute_difference_in_changes_between_members_as_percent_of_their_mean_size": 11.9}, "optB88-vdW against rev-vdW-DF2": {"on_each_member's_sign": {"agree": 3, "disagree": 0}, "on_each_pair's_order": {"agree": 3, "disagree": 0}, "mean_difference": -0.467, "mean_absolute_difference_as_percent_of_the_mean_size": 13.8, "mean_absolute_difference_in_changes_between_members_as_percent_of_their_mean_size": 4.6}, "BEEF-vdW against rev-vdW-DF2": {"on_each_member's_sign": {"agree": 3, "disagree": 0}, "on_each_pair's_order": {"agree": 3, "disagree": 0}, "mean_difference": 0.66, "mean_absolute_difference_as_percent_of_the_mean_size": 19.6, "mean_absolute_difference_in_changes_between_members_as_percent_of_their_mean_size": 22.4}}}, {"quantity": "the change of work function, in eV", "methods_and_checks": ["Plane-wave PAW DFT in VASP 6.6.1, at 0 K with no vibrations. rev-vdW-DF2 relaxed the structures, and r²SCAN+rVV10, optB88-vdW and BEEF-vdW are single points on those. These calculations missed our marks against measured monolayers, as their changes of work function are off by 69 to 87%, mostly too negative, and their energies are unchecked. A second, harder search of 55 random layers found a packing over 0.1 eV lower for 3 of them, by up to 0.3 eV (16%). It moved their changes of work function, which depend strongly on the packing, by about 0.14 eV (12%) on average, and by up to 1.6 eV."], "members": [{"member": "R–COOH → RCOO* + H*", "note": "One of the face's O has moved by 2.1 Å under the layer, and the values include that change of the face.", "rev-vdW-DF2": -1.77, "r²SCAN+rVV10": -1.8, "optB88-vdW": -1.77, "BEEF-vdW": -1.72}, {"member": "R–PO(OH)₂ → RPO₃H* + H*", "note": "Protons moved as it relaxed. In each cell the molecules have given 4 to the face, where by the equation they give 2. The values are of the relaxed structure. One of the face's O has moved by 2.8 Å under the layer, and the values include that change of the face.", "rev-vdW-DF2": -2.21, "r²SCAN+rVV10": -2.22, "optB88-vdW": -2.21, "BEEF-vdW": -2.13}, {"member": "R–SH → RS* + H*", "rev-vdW-DF2": -1.05, "r²SCAN+rVV10": -1.05, "optB88-vdW": -1.04, "BEEF-vdW": -1.01}], "agreement": {"margin": 0.3, "all methods": {"on_each_member's_sign": {"agree": 3, "disagree": 0}, "on_each_pair's_order": {"agree": 3, "disagree": 0}}, "r²SCAN+rVV10 against rev-vdW-DF2": {"on_each_member's_sign": {"agree": 3, "disagree": 0}, "on_each_pair's_order": {"agree": 3, "disagree": 0}, "mean_difference": -0.0133, "mean_absolute_difference_as_percent_of_the_mean_size": 0.8, "mean_absolute_difference_in_changes_between_members_as_percent_of_their_mean_size": 2.6}, "optB88-vdW against rev-vdW-DF2": {"on_each_member's_sign": {"agree": 3, "disagree": 0}, "on_each_pair's_order": {"agree": 3, "disagree": 0}, "mean_difference": 0.00333, "mean_absolute_difference_as_percent_of_the_mean_size": 0.2, "mean_absolute_difference_in_changes_between_members_as_percent_of_their_mean_size": 0.9}, "BEEF-vdW against rev-vdW-DF2": {"on_each_member's_sign": {"agree": 3, "disagree": 0}, "on_each_pair's_order": {"agree": 3, "disagree": 0}, "mean_difference": 0.0567, "mean_absolute_difference_as_percent_of_the_mean_size": 3.4, "mean_absolute_difference_in_changes_between_members_as_percent_of_their_mean_size": 3.4}}}]}